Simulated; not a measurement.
{"material": "Fm-3m PaAs(100) on P-3m1 SrMg₂Sb₂(0001)", "family": "metals on semiconductors and insulators", "design": {"substrate": "SrMg2Sb2", "film": "PaAs", "fit": 1}, "method": "One abrupt interface between two stoichiometric slabs in vacuum, at 0 K, with the film strained to the substrate. Indices are on the axes of each space group's standard setting. Each crystal was relaxed beforehand in r²SCAN+rVV10 in VASP. The learned potential PET-MAD ranked its faces and endings, and with D3 chose the arrangement, and but for magnetic metals and some other magnets set the film's thinning and inner displacements and each slab's far face, which DFT holds as they are. r²SCAN+rVV10 in our DFT code (PAW, 480 eV, dipole correction) relaxed up to 6 Å on each side of the interface, and the same atoms of each slab alone, for up to three pairs of endings. The values are those of the pair with the highest work of separation less the cost of its two cuts, which is the potential's less what the bare slabs gain in DFT. Band edges are those of the unstrained bulk crystals in HSE06, plus any spin–orbit shift from r²SCAN in VASP, lined up by the atoms' potentials in each slab's middle, and followed to the interface along any field there.", "check_against_measurements": {"summary": "The barriers were compared with published measurements on 249 pairs, whatever face was measured and with a pair's two barriers related by its measured gap, and were 0.45 eV off for electrons and 0.53 for holes (root mean square), with the largest misses on wide gaps. Their differences between two substrates under one metal beat predicting none, though for electrons only narrowly without the gaps of over 5 eV, but those between two metals on one substrate didn't: they were 0.44 eV off against 0.38, though 70% of those measured at 0.2 eV or more had the right sign. The works were compared with those of 62 pairs, mostly from liquid drops on ceramics or glass and then raised by 28% (the median by which the solid metals' calculated surface energies exceed their liquids' measured surface tensions), and were 0.76 J/m² too high on average, most of all on nitrides, SiC and diamond, and their differences were worse than predicting none (1.04 against 0.54 J/m²). The dipole is unchecked. Where two metals' barriers were calculated to differ by 0.65 eV or more, the measured difference was typically a third of that, so a ranking of metals is the calculation's, and may not hold in real contacts. The 25 electron barriers that were calculated at 0.6 eV or less, with 1.5 eV or more for holes, were 0.5 eV too low on average. About a fifth of the library was added after this comparison: most of its magnets, ordered alloys and semimetals, every crystal of over 24 atoms, and those with Pr, Nd or a noble gas. Eleven electron barriers with those metals, seven of them Cr's, were then 0.77 eV off, or 0.43 without Cr on BN, which was 2.2 eV too low. Three more were stopped unfinished.", "properties": {"electron barrier": {"bar": "missed, with an error in a change of substrate of 0.63 eV, against a bar of 0.40 and 1.31 for predicting no change", "least_change_taken_as_resolved": "0.65 eV"}, "hole barrier": {"bar": "missed, with an error in a change of substrate of 0.80 eV, against a bar of 0.40 and 1.71 for predicting no change", "least_change_taken_as_resolved": "0.8 eV"}}, "failed": {"a barrier's change between two metals on one substrate": "an error of 0.44 eV, against a bar of 0.40 and 0.38 for predicting no change", "work of separation": "an error in a change of 1.04 J/m², against a bar of 0.45 and 0.54 for predicting no change"}}, "known_limit": "Against measurements of liquid metals on crystals with a gap, this method's works of separation did worse than predicting no change. They are those of ideal, clean faces, and can be many times the measured ones, above all on diamond, SiC and nitrides.", "warnings": ["Nothing tests how far the two crystals would react in time, or whether this interface could be grown. Other faces, endings or oxygen contents can give very different values."], "substrate": {"formula": "SrMg2Sb2", "space_group": "P-3m1", "lattice_lengths_A": [4.714, 4.714, 7.824], "face": "(0001)", "cells_in_the_ending": 1, "outer_planes_before_relaxing": "Mg, Sb at 0.9 Å, Sr at 2.9 Å", "on_the_relaxed_bare_face": "each element's outermost atom lies at a depth of 0.0 Å for Mg, 0.6 Å for Sb and 2.7 Å for Sr", "hse06_gap_eV": 1.29, "r2scan_rvv10_gap_without_spin_orbit_coupling_eV": 1.3, "spin_orbit_coupling_included": true, "bare_ionisation_energy_eV": 4.08, "bare_electron_affinity_eV": 2.78}, "film": {"formula": "PaAs", "space_group": "Fm-3m", "lattice_lengths_A": [5.767, 5.767, 5.767], "face": "(100)", "cells_in_the_ending": 1, "outer_planes_before_relaxing": "PaAs, PaAs at 2.9 Å", "on_the_relaxed_bare_face": "each element's outermost atom lies at a depth of 0.0 Å for As and 0.4 Å for Pa", "note": "The lattice lengths are the unstrained crystal's, and the bare levels the strained film's.", "bare_work_function_eV": 3.34}, "fit": "6 cells of PaAs(100) on 5 of SrMg₂Sb₂(0001), with [01-1] along [1-100], in 96.2 Å² and 123 atoms; the film is strained by +0.1% and −3.7% in the plane and +0.7% along its normal", "values": {"electron_barrier_eV": 0.48, "hole_barrier_eV": 0.82, "work_of_separation_J_per_m2": 1.16, "shortest_distance_across_A": 2.61, "interface_dipole_eV": 0.08}, "standard_errors": {}, "definitions": {"electron_barrier_eV": "The substrate's conduction edge less the Fermi level.", "hole_barrier_eV": "The Fermi level less the substrate's valence edge.", "work_of_separation_J_per_m2": "The energy to part the interface into two relaxed slabs, with the film still strained.", "shortest_distance_across_A": "The shortest distance between an atom of the substrate and one of the film.", "interface_dipole_eV": "How far joining raises the film's levels against the substrate's, from where a common vacuum level puts them."}, "search": ["the learned potential PET-MAD, with D3's dispersion, relaxed 32 placings, and has a work of separation of 1.16 J/m² for this one", "SrMg₂Sb₂ ends, before relaxing and in one cell of its face, in Mg, Sb at 0.9 Å, Sr at 2.9 Å", "PaAs ends, before relaxing and in one cell of its face, in PaAs, PaAs at 2.9 Å"], "other_endings": [], "bonding": "shortest distance across 2.61 Å (As–Mg, the film's atom first); contacts within 1.17 times their covalent radii and 0.7 Å of both atoms' shortest: As–Mg 5.2 per nm² at 2.61–2.87 Å, Pa–Mg 4.2 per nm² at 3.24–3.53 Å, Pa–Sb 6.2 per nm² at 3.41–3.83 Å", "structure": {"cell_A": [[0.0, 8.164, 0.0], [-11.784, -4.082, 0.0], [0.0, 0.0, 46.08]], "symbols": "Mg Sb Sr Sb Mg Mg Sb Sr Sb Mg Mg Sb Sr Sb Mg Mg Sb Sr Sb Mg Mg Sb Sr Sb Mg Mg Sb Sr Sb Mg Mg Sb Sr Sb Mg Mg Sb Sr Sb Mg Mg Sb Sr Sb Mg Mg Sb Sr Sb Mg Mg Sb Sr Sb Mg Mg Sb Sr Sb Mg Mg Sb Sr Sb Mg Mg Sb Sr Sb Mg Mg Sb Sr Sb Mg Pa As Pa As Pa As Pa As Pa As Pa As Pa As Pa As Pa As Pa As Pa As Pa As Pa As Pa As Pa As Pa As Pa As Pa As Pa As Pa As Pa As Pa As Pa As Pa As", "substrate_atoms": 75, "positions_from_the_learned_potential_A": [[-7.07, 1.36, 6.81], [-9.43, 2.72, 7.37], [-9.42, 0.0, 9.47], [-7.07, 1.36, 11.46], [-9.43, 2.72, 12.36], [-7.07, 1.36, 14.36], [-9.43, 2.72, 15.26], [-9.43, 0.0, 17.27], [-7.07, 1.36, 19.29], [-9.43, 2.72, 20.18], [-7.07, 1.36, 22.19], [-9.43, 2.72, 23.08], [-9.44, 0.03, 25.08], [-6.92, 1.36, 27.14], [-9.24, 2.81, 27.88], [-2.36, 1.36, 6.81], [-4.72, 2.72, 7.37], [-4.71, 0.0, 9.47], [-2.36, 1.36, 11.46], [-4.71, 2.72, 12.36], [-2.36, 1.36, 14.36], [-4.71, 2.72, 15.26], [-4.71, 0.0, 17.27], [-2.36, 1.36, 19.29], [-4.71, 2.72, 20.18], [-2.36, 1.36, 22.19], [-4.71, 2.72, 23.08], [-4.71, -0.01, 25.03], [-2.27, 1.35, 27.07], [-4.54, 2.77, 27.8], [-4.72, 5.45, 6.81], [-7.07, -1.36, 7.37], [-7.07, 4.08, 9.47], [-4.71, 5.44, 11.46], [-7.07, -1.36, 12.36], [-4.71, 5.44, 14.36], [-7.07, -1.36, 15.26], [-7.07, 4.08, 17.27], [-4.71, 5.44, 19.29], [-7.07, -1.36, 20.18], [-4.71, 5.44, 22.19], [-7.07, -1.36, 23.08], [-7.08, 4.07, 25.03], [-4.86, 5.44, 27.12], [-7.22, -1.31, 27.81], [-9.43, -2.72, 6.81], [-0.0, 2.72, 7.37], [-11.78, -4.08, 9.47], [-9.43, -2.72, 11.46], [-0.0, 2.72, 12.36], [-9.43, -2.72, 14.36], [-0.0, 2.72, 15.26], [0.0, 0.0, 17.27], [-9.43, -2.72, 19.29], [-0.0, 2.72, 20.18], [-9.43, -2.72, 22.19], [-0.0, 2.72, 23.08], [-11.78, 4.05, 25.05], [-9.5, -2.73, 27.07], [-11.78, -1.33, 27.8], [-0.0, 5.45, 6.81], [-2.36, 6.81, 7.37], [-2.35, 4.08, 9.47], [-0.0, 5.44, 11.46], [-2.36, 6.8, 12.36], [-0.0, 5.44, 14.36], [-2.36, 6.8, 15.26], [-2.36, 4.08, 17.27], [-0.0, 5.44, 19.29], [-2.36, 6.8, 20.18], [-0.0, 5.44, 22.19], [-2.36, 6.8, 23.08], [-2.35, 4.11, 25.08], [-0.01, 5.47, 27.29], [-2.56, 6.89, 27.86], [-11.74, -0.9, 38.86], [-9.78, -2.95, 39.27], [-9.78, -2.92, 36.24], [-11.75, -0.88, 36.1], [-11.74, -0.89, 33.27], [-9.78, -2.94, 33.33], [-9.76, -3.01, 30.44], [-11.74, -1.02, 30.39], [-11.74, 3.18, 38.86], [-9.78, 1.13, 39.27], [-9.78, 1.16, 36.24], [-11.75, 3.2, 36.1], [-11.74, 3.19, 33.25], [-9.78, 1.16, 33.38], [-9.83, 1.06, 30.57], [-11.74, 3.16, 30.29], [-3.89, 3.18, 38.86], [-1.93, 1.13, 39.27], [-1.92, 1.16, 36.24], [-3.89, 3.2, 36.1], [-3.89, 3.19, 33.26], [-1.92, 1.15, 33.33], [-1.94, 1.07, 30.44], [-3.88, 3.1, 30.35], [-3.89, -0.9, 38.86], [-1.93, 5.21, 39.27], [-1.92, 5.24, 36.24], [-3.89, -0.88, 36.1], [-3.89, -0.89, 33.24], [-1.93, 5.24, 33.38], [-1.86, 5.14, 30.57], [-3.88, -0.96, 30.29], [-7.82, 3.18, 38.86], [-5.86, 1.13, 39.27], [-5.85, 1.16, 36.24], [-7.82, 3.2, 36.1], [-7.81, 3.19, 33.24], [-5.85, 1.15, 33.36], [-5.91, 1.06, 30.51], [-7.83, 3.12, 30.28], [-7.82, -0.9, 38.86], [-5.86, 5.21, 39.27], [-5.85, 5.24, 36.24], [-7.82, -0.88, 36.1], [-7.81, -0.9, 33.26], [-5.85, 5.23, 33.35], [-5.79, 5.14, 30.5], [-7.82, -0.99, 30.36]], "relaxed_positions_A": [[-7.07, 1.36, 6.81], [-9.43, 2.72, 7.37], [-9.42, 0.0, 9.47], [-7.07, 1.36, 11.46], [-9.43, 2.72, 12.36], [-7.07, 1.36, 14.36], [-9.43, 2.72, 15.26], [-9.43, 0.0, 17.27], [-7.07, 1.36, 19.29], [-9.43, 2.72, 20.18], [-7.07, 1.36, 22.19], [-9.43, 2.72, 23.08], [-9.44, 0.03, 25.11], [-6.96, 1.38, 27.14], [-9.31, 2.83, 27.89], [-2.36, 1.36, 6.81], [-4.72, 2.72, 7.37], [-4.71, 0.0, 9.47], [-2.36, 1.36, 11.46], [-4.71, 2.72, 12.36], [-2.36, 1.36, 14.36], [-4.71, 2.72, 15.26], [-4.71, 0.0, 17.27], [-2.36, 1.36, 19.29], [-4.71, 2.72, 20.18], [-2.36, 1.36, 22.19], [-4.71, 2.72, 23.08], [-4.71, 0.0, 25.06], [-2.3, 1.37, 27.09], [-4.6, 2.79, 27.83], [-4.72, 5.45, 6.81], [-7.07, -1.36, 7.37], [-7.07, 4.08, 9.47], [-4.71, 5.44, 11.46], [-7.07, -1.36, 12.36], [-4.71, 5.44, 14.36], [-7.07, -1.36, 15.26], [-7.07, 4.08, 17.27], [-4.71, 5.44, 19.29], [-7.07, -1.36, 20.18], [-4.71, 5.44, 22.19], [-7.07, -1.36, 23.08], [-7.07, 4.08, 25.06], [-4.82, 5.46, 27.13], [-7.17, -1.3, 27.83], [-9.43, -2.72, 6.81], [-0.0, 2.72, 7.37], [-11.78, -4.08, 9.47], [-9.43, -2.72, 11.46], [0.0, 2.72, 12.36], [-9.43, -2.72, 14.36], [0.0, 2.72, 15.26], [0.0, 0.0, 17.27], [-9.43, -2.72, 19.29], [0.0, 2.72, 20.18], [-9.43, -2.72, 22.19], [0.0, 2.72, 23.08], [-11.78, 4.06, 25.07], [-9.47, -2.71, 27.09], [-11.78, -1.34, 27.82], [-0.0, 5.45, 6.81], [-2.36, 6.81, 7.37], [-2.35, 4.08, 9.47], [0.0, 5.44, 11.46], [-2.36, 6.8, 12.36], [0.0, 5.44, 14.36], [-2.36, 6.8, 15.26], [-2.36, 4.08, 17.27], [0.0, 5.44, 19.29], [-2.36, 6.8, 20.18], [0.0, 5.44, 22.19], [-2.36, 6.8, 23.08], [-2.35, 4.11, 25.11], [-0.0, 5.47, 27.29], [-2.48, 6.91, 27.88], [-11.75, -0.97, 38.9], [-9.79, -3.02, 39.31], [-9.78, -2.99, 36.28], [-11.75, -0.95, 36.15], [-11.74, -0.95, 33.31], [-9.78, -2.99, 33.37], [-9.75, -3.0, 30.47], [-11.74, -1.0, 30.41], [-11.75, 3.11, 38.9], [-9.79, 1.06, 39.31], [-9.78, 1.09, 36.28], [-11.75, 3.14, 36.15], [-11.74, 3.14, 33.29], [-9.77, 1.1, 33.41], [-9.84, 1.09, 30.58], [-11.74, 3.19, 30.33], [-3.89, 3.11, 38.9], [-1.93, 1.06, 39.31], [-1.92, 1.09, 36.28], [-3.89, 3.14, 36.15], [-3.89, 3.13, 33.3], [-1.92, 1.09, 33.37], [-1.96, 1.08, 30.48], [-3.88, 3.13, 30.37], [-3.89, -0.97, 38.9], [-1.93, 5.14, 39.31], [-1.92, 5.17, 36.28], [-3.89, -0.95, 36.15], [-3.89, -0.95, 33.28], [-1.93, 5.18, 33.41], [-1.85, 5.18, 30.58], [-3.9, -0.94, 30.32], [-7.82, 3.11, 38.9], [-5.86, 1.06, 39.31], [-5.85, 1.09, 36.28], [-7.82, 3.14, 36.15], [-7.82, 3.14, 33.28], [-5.85, 1.09, 33.4], [-5.91, 1.09, 30.54], [-7.81, 3.15, 30.32], [-7.82, -0.97, 38.9], [-5.86, 5.14, 39.31], [-5.85, 5.17, 36.28], [-7.82, -0.95, 36.15], [-7.81, -0.95, 33.3], [-5.85, 5.17, 33.39], [-5.8, 5.17, 30.53], [-7.83, -0.95, 30.38]], "largest_force_eV_per_A": 0.019}, "run_times": ["structure search with the learned potential PET-MAD and D3 (123 atoms): 158 s on 16 vCPUs (AMD EPYC).", "r²SCAN+rVV10 potentials and edges of a bulk crystal in our DFT code (5 atoms): 6 s on 16 vCPUs (AMD EPYC).", "HSE06 band edges of a bulk crystal in our DFT code (5 atoms): 12 s on 16 vCPUs (AMD EPYC).", "r²SCAN+rVV10 relaxation of a slab in our DFT code, 2 runs (48 to 123 atoms): 240 to 6,450 s each on 16 vCPUs (Intel Xeon).", "r²SCAN+rVV10 single point of a slab in our DFT code (123 atoms): 1,789 s on 60 vCPUs (Intel Xeon).", "r²SCAN+rVV10 relaxation of a slab in our DFT code (75 atoms): 81 s on 16 vCPUs (Intel Xeon).", "r²SCAN+rVV10 single point of a slab in our DFT code (75 atoms): 250 s on 16 vCPUs (Intel Xeon).", "r²SCAN+rVV10 single point of a slab in our DFT code (48 atoms): 650 s on 16 vCPUs (Intel Xeon)."]}